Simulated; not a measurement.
{"material": "P4/mmm TiAl(110) on I-4 Cu₂ZnSnSe₄(100)", "family": "metals on semiconductors and insulators", "design": {"substrate": "Cu2ZnSnSe4", "film": "TiAl", "fit": 1}, "method": "One abrupt interface between two stoichiometric slabs in vacuum, at 0 K, with the film strained to the substrate. Indices are on the axes of each space group's standard setting. Each crystal was relaxed beforehand in r²SCAN+rVV10 in VASP. The learned potential PET-MAD ranked its faces and endings, and with D3 chose the arrangement, and but for magnetic metals and some other magnets set the film's thinning and inner displacements and each slab's far face, which DFT holds as they are. r²SCAN+rVV10 in our DFT code (PAW, 480 eV, dipole correction) relaxed up to 6 Å on each side of the interface, and the same atoms of each slab alone, for up to three pairs of endings. The values are those of the pair with the highest work of separation less the cost of its two cuts, which is the potential's less what the bare slabs gain in DFT. Band edges are those of the unstrained bulk crystals in HSE06, plus any spin–orbit shift from r²SCAN in VASP, lined up by the atoms' potentials in each slab's middle, and followed to the interface along any field there.", "check_against_measurements": {"summary": "The barriers were compared with published measurements on 249 pairs, whatever face was measured and with a pair's two barriers related by its measured gap, and were 0.45 eV off for electrons and 0.53 for holes (root mean square), with the largest misses on wide gaps. Their differences between two substrates under one metal beat predicting none, though for electrons only narrowly without the gaps of over 5 eV, but those between two metals on one substrate didn't: they were 0.44 eV off against 0.38, though 70% of those measured at 0.2 eV or more had the right sign. The works were compared with those of 62 pairs, mostly from liquid drops on ceramics or glass and then raised by 28% (the median by which the solid metals' calculated surface energies exceed their liquids' measured surface tensions), and were 0.76 J/m² too high on average, most of all on nitrides, SiC and diamond, and their differences were worse than predicting none (1.04 against 0.54 J/m²). The dipole is unchecked. Where two metals' barriers were calculated to differ by 0.65 eV or more, the measured difference was typically a third of that, so a ranking of metals is the calculation's, and may not hold in real contacts. The 25 electron barriers that were calculated at 0.6 eV or less, with 1.5 eV or more for holes, were 0.5 eV too low on average. About a fifth of the library was added after this comparison: most of its magnets, ordered alloys and semimetals, every crystal of over 24 atoms, and those with Pr, Nd or a noble gas. Eleven electron barriers with those metals, seven of them Cr's, were then 0.77 eV off, or 0.43 without Cr on BN, which was 2.2 eV too low. Three more were stopped unfinished.", "properties": {"electron barrier": {"bar": "missed, with an error in a change of substrate of 0.63 eV, against a bar of 0.40 and 1.31 for predicting no change", "least_change_taken_as_resolved": "0.65 eV"}, "hole barrier": {"bar": "missed, with an error in a change of substrate of 0.80 eV, against a bar of 0.40 and 1.71 for predicting no change", "least_change_taken_as_resolved": "0.8 eV"}}, "failed": {"a barrier's change between two metals on one substrate": "an error of 0.44 eV, against a bar of 0.40 and 0.38 for predicting no change", "work of separation": "an error in a change of 1.04 J/m², against a bar of 0.45 and 0.54 for predicting no change"}}, "warnings": ["Nothing tests how far the two crystals would react in time, or whether this interface could be grown. Other faces, endings or oxygen contents can give very different values."], "caution": "Some of these results are doubtful; see the notes after them.", "substrate": {"formula": "Cu2ZnSnSe4", "space_group": "I-4", "lattice_lengths_A": [5.678, 5.678, 11.33], "face": "(100)", "cells_in_the_ending": 1, "outer_planes_before_relaxing": "Se₂, Cu₂ZnSn at 1.5 Å, Se₄ at 2.9 Å (the cut goes through a plane of Se₄, and leaves it partly filled, with Se₂)", "on_the_relaxed_bare_face": "each element's outermost atom lies at a depth of 0.0 Å for Se, 1.4 Å for Sn, 1.5 Å for Zn and 1.6 Å for Cu", "hse06_gap_eV": 0.76, "r2scan_rvv10_gap_without_spin_orbit_coupling_eV": 0.08, "spin_orbit_coupling_included": true, "bare_ionisation_energy_eV": 5.28, "bare_electron_affinity_eV": 4.52}, "film": {"formula": "TiAl", "space_group": "P4/mmm", "lattice_lengths_A": [2.806, 2.806, 4.061], "face": "(110)", "cells_in_the_ending": 1, "outer_planes_before_relaxing": "TiAl, TiAl at 2.0 Å", "on_the_relaxed_bare_face": "each element's outermost atom lies at a depth of 0.0 Å for Al and 0.0 Å for Ti", "note": "The lattice lengths are the unstrained crystal's, and the bare levels the strained film's.", "bare_work_function_eV": 4.21}, "fit": "4 cells of TiAl(110) on 1 of Cu₂ZnSnSe₄(100), with [1-1-1] along [010], in 64.3 Å² and 112 atoms; the film is strained by +1.1% and −1.2% in the plane and +0.2% along its normal", "values": {"electron_barrier_eV": 0.05, "hole_barrier_eV": 0.72, "work_of_separation_J_per_m2": 2.13, "shortest_distance_across_A": 2.46, "interface_dipole_eV": -0.35}, "standard_errors": {"work_of_separation_J_per_m2": 0.02, "electron_barrier_eV": 0.22, "hole_barrier_eV": 0.22, "interface_dipole_eV": 0.49, "shortest_distance_across_A": 0.01}, "definitions": {"electron_barrier_eV": "The substrate's conduction edge less the Fermi level.", "hole_barrier_eV": "The Fermi level less the substrate's valence edge.", "work_of_separation_J_per_m2": "The energy to part the interface into two relaxed slabs, with the film still strained.", "shortest_distance_across_A": "The shortest distance between an atom of the substrate and one of the film.", "interface_dipole_eV": "How far joining raises the film's levels against the substrate's, from where a common vacuum level puts them.", "standard_errors": "Rough allowances for tied endings, a field in a slab, charge in r²SCAN's bands or a semimetal's gap on the k-mesh. They aren't statistical, and leave out the method's own error."}, "search": ["the learned potential PET-MAD, with D3's dispersion, relaxed 32 placings of 2 pairs of endings, and has a work of separation of 2.26 J/m² for this one", "Cu₂ZnSnSe₄ ends, before relaxing and in one cell of its face, in Se₂, Cu₂ZnSn at 1.5 Å, Se₄ at 2.9 Å (the cut goes through a plane of Se₄, and leaves it partly filled, with Se₂)", "TiAl ends, before relaxing and in one cell of its face, in TiAl, TiAl at 2.0 Å", "TiAl's (110) is (100) on the fcc-like axes that are often used for it"], "other_endings": ["in the same DFT with Cu₂ZnSnSe₄ ending in another arrangement of the same planes, which ranks 0.01 J/m² behind: electron barrier 0.23 eV, hole barrier 0.53 eV, dipole −1.26 eV and work of separation 2.09 J/m², with a bare ionisation energy of 6.00 eV for Cu₂ZnSnSe₄ and Al–Cu nearest across (its joined cell's furthest atom, of Zn, moved 2.80 Å; less sure, for charge in r²SCAN's own bands, a rearranged joined cell and the start of a reaction or of mixing)", "another pair of endings ties with the first, in this ranking or in the potential's alone, so its values could have come first"], "bonding": "shortest distance across 2.46 Å (Al–Cu, the film's atom first); contacts within 1.17 times their covalent radii and 0.7 Å of both atoms' shortest: Al–Cu 4.7 per nm² at 2.46–2.70 Å, Al–Se 6.2 per nm² at 2.53–2.79 Å, Ti–Se 6.2 per nm² at 2.56–2.66 Å, Ti–Cu 4.7 per nm² at 2.61–3.00 Å, Ti–Sn 1.6 per nm² at 2.75 Å, Al–Sn 1.6 per nm² at 2.92 Å", "structure": {"cell_A": [[5.678, 0.0, 0.0], [0.0, 11.33, 0.0], [0.0, 0.0, 48.0]], "symbols": "Se Se Cu Cu Zn Sn Se Se Se Se Cu Cu Zn Sn Se Se Se Se Cu Cu Zn Sn Se Se Se Se Cu Cu Zn Sn Se Se Se Se Cu Cu Zn Sn Se Se Se Se Cu Cu Zn Sn Se Se Se Se Cu Cu Zn Sn Se Se Se Se Cu Cu Zn Sn Se Se Ti Al Ti Al Ti Al Ti Al Ti Al Ti Al Ti Al Ti Al Ti Al Ti Al Ti Al Ti Al Ti Al Ti Al Ti Al Ti Al Ti Al Ti Al Ti Al Ti Al Ti Al Ti Al Ti Al Ti Al", "substrate_atoms": 64, "positions_from_the_learned_potential_A": [[4.84, 0.91, 7.27], [0.96, 10.59, 7.14], [2.75, 5.53, 9.51], [0.47, 9.15, 8.87], [2.81, 0.1, 8.65], [0.59, 3.03, 8.35], [1.23, 7.16, 9.93], [4.25, 9.96, 10.02], [4.37, 4.07, 10.04], [1.51, 1.42, 10.22], [5.67, 11.32, 11.43], [2.87, 2.86, 11.51], [5.6, 5.61, 11.46], [2.83, 8.49, 11.52], [4.21, 1.36, 12.81], [1.52, 4.31, 12.86], [1.32, 9.97, 12.96], [4.31, 7.02, 13.01], [2.84, 5.67, 14.33], [0.0, 8.5, 14.33], [2.84, 11.33, 14.33], [0.0, 2.83, 14.33], [1.37, 7.02, 15.65], [4.36, 9.97, 15.7], [4.16, 4.31, 15.8], [1.47, 1.36, 15.85], [0.0, 0.0, 17.17], [2.84, 2.83, 17.17], [0.0, 5.67, 17.17], [2.84, 8.5, 17.17], [4.21, 1.36, 18.49], [1.52, 4.31, 18.54], [1.32, 9.97, 18.64], [4.31, 7.02, 18.69], [2.84, 5.67, 20.01], [0.0, 8.5, 20.01], [2.84, 0.0, 20.01], [0.0, 2.83, 20.01], [1.37, 7.02, 21.33], [4.36, 9.97, 21.37], [4.16, 4.31, 21.48], [1.47, 1.36, 21.53], [0.0, 0.0, 22.85], [2.84, 2.83, 22.85], [0.0, 5.67, 22.85], [2.84, 8.5, 22.85], [4.21, 1.36, 24.17], [1.52, 4.31, 24.21], [1.33, 10.04, 24.33], [4.37, 7.06, 24.35], [3.05, 5.52, 25.63], [5.6, 8.62, 25.72], [2.82, 0.08, 25.74], [0.08, 2.73, 25.66], [1.62, 7.19, 26.67], [4.2, 10.0, 27.18], [4.23, 4.09, 27.18], [1.42, 1.34, 27.38], [0.16, 10.88, 28.74], [4.89, 1.76, 29.27], [0.21, 5.69, 27.76], [2.1, 9.08, 28.49], [1.88, 4.6, 29.4], [4.83, 7.26, 29.42], [2.0, 1.69, 40.86], [4.84, 1.69, 40.86], [0.59, 3.11, 38.89], [3.43, 3.1, 38.93], [2.01, 1.69, 36.92], [2.01, 4.52, 36.92], [0.59, 3.1, 34.96], [3.43, 3.1, 34.96], [2.05, 1.7, 32.94], [2.0, 4.51, 33.03], [0.59, 3.11, 31.03], [3.49, 3.04, 30.99], [2.0, 7.36, 40.86], [4.84, 7.36, 40.86], [0.59, 8.77, 38.89], [3.43, 8.77, 38.93], [2.01, 7.36, 36.92], [2.01, 10.19, 36.92], [0.59, 8.78, 34.97], [3.42, 8.78, 34.95], [1.98, 7.38, 32.97], [2.01, 10.21, 32.96], [0.64, 8.89, 30.88], [3.4, 8.8, 31.11], [4.84, 10.19, 40.86], [2.0, 10.19, 40.86], [3.43, 0.27, 38.89], [0.59, 0.27, 38.93], [4.85, 10.19, 36.92], [4.85, 1.69, 36.92], [3.43, 0.27, 34.96], [0.6, 0.28, 34.94], [4.85, 10.19, 32.96], [4.87, 1.66, 32.98], [3.49, 0.25, 30.91], [0.6, 0.31, 31.02], [4.84, 4.52, 40.86], [2.0, 4.52, 40.86], [3.43, 5.94, 38.89], [0.59, 5.94, 38.93], [4.85, 4.52, 36.92], [4.85, 7.35, 36.92], [3.42, 5.94, 34.97], [0.58, 5.94, 34.95], [4.83, 4.51, 32.97], [4.82, 7.38, 33.02], [3.37, 5.92, 31.04], [0.55, 5.96, 31.15]], "relaxed_positions_A": [[4.84, 0.91, 7.27], [0.96, 10.59, 7.14], [2.75, 5.53, 9.51], [0.47, 9.15, 8.87], [2.81, 0.1, 8.65], [0.59, 3.03, 8.35], [1.23, 7.16, 9.93], [4.25, 9.96, 10.02], [4.37, 4.07, 10.04], [1.51, 1.42, 10.22], [5.67, 11.32, 11.43], [2.87, 2.86, 11.51], [5.6, 5.61, 11.46], [2.83, 8.49, 11.52], [4.21, 1.36, 12.81], [1.52, 4.31, 12.86], [1.32, 9.97, 12.96], [4.31, 7.02, 13.01], [2.84, 5.67, 14.33], [0.0, 8.5, 14.33], [2.84, 11.33, 14.33], [0.0, 2.83, 14.33], [1.37, 7.02, 15.65], [4.36, 9.97, 15.7], [4.16, 4.31, 15.8], [1.47, 1.36, 15.85], [0.0, 0.0, 17.17], [2.84, 2.83, 17.17], [0.0, 5.67, 17.17], [2.84, 8.5, 17.17], [4.21, 1.36, 18.49], [1.52, 4.31, 18.54], [1.32, 9.97, 18.64], [4.31, 7.02, 18.69], [2.84, 5.67, 20.01], [0.0, 8.5, 20.01], [2.84, 0.0, 20.01], [0.0, 2.83, 20.01], [1.37, 7.02, 21.33], [4.36, 9.97, 21.37], [4.16, 4.31, 21.48], [1.47, 1.36, 21.53], [0.0, 0.0, 22.85], [2.84, 2.83, 22.85], [0.0, 5.67, 22.85], [2.84, 8.5, 22.85], [4.21, 1.36, 24.17], [1.52, 4.31, 24.21], [1.34, 10.04, 24.32], [4.37, 7.06, 24.35], [3.03, 5.53, 25.63], [5.62, 8.61, 25.72], [2.84, 0.07, 25.74], [0.08, 2.73, 25.66], [1.65, 7.22, 26.71], [4.21, 10.01, 27.18], [4.22, 4.1, 27.17], [1.45, 1.35, 27.34], [0.17, 10.95, 28.72], [4.84, 1.77, 29.3], [0.18, 5.72, 27.71], [2.09, 9.15, 28.53], [1.82, 4.58, 29.41], [4.84, 7.24, 29.46], [1.99, 1.67, 40.93], [4.84, 1.67, 40.93], [0.58, 3.09, 38.95], [3.42, 3.09, 38.99], [2.0, 1.67, 36.98], [2.0, 4.51, 36.99], [0.59, 3.09, 35.02], [3.42, 3.08, 35.01], [2.04, 1.68, 33.0], [1.99, 4.5, 33.06], [0.56, 3.09, 31.06], [3.47, 3.02, 31.03], [1.99, 7.34, 40.93], [4.84, 7.34, 40.93], [0.58, 8.75, 38.95], [3.42, 8.75, 38.99], [2.0, 7.34, 36.98], [2.0, 10.17, 36.99], [0.59, 8.78, 35.03], [3.43, 8.75, 34.99], [1.98, 7.36, 33.0], [2.01, 10.19, 32.98], [0.66, 8.92, 30.87], [3.4, 8.75, 31.11], [4.83, 10.17, 40.93], [2.0, 10.17, 40.93], [3.42, 0.26, 38.95], [0.58, 0.26, 38.99], [4.84, 10.17, 36.98], [4.84, 1.67, 36.99], [3.43, 0.25, 35.02], [0.59, 0.26, 34.98], [4.86, 10.16, 32.99], [4.86, 1.64, 33.01], [3.52, 0.21, 30.93], [0.63, 0.32, 31.04], [4.83, 4.51, 40.93], [2.0, 4.51, 40.93], [3.42, 5.92, 38.95], [0.58, 5.92, 38.99], [4.84, 4.51, 36.98], [4.84, 7.34, 36.99], [3.4, 5.91, 35.03], [0.57, 5.93, 34.99], [4.81, 4.5, 33.01], [4.82, 7.36, 33.04], [3.34, 5.88, 31.04], [0.53, 5.96, 31.16]], "largest_force_eV_per_A": 0.016}, "notes_on_the_results": {"known_limit": "Against measurements of liquid metals on crystals with a gap, this method's works of separation did worse than predicting no change. They are those of ideal, clean faces, and can be many times the measured ones, above all on diamond, SiC and nitrides. Our DFT code often warns that a k-mesh, which is shifted off Γ, lacks the crystal's symmetry. For 107 bulk crystals with that warning, the HSE06 gaps were within 0.1 eV of VASP's. Its effect on the slabs is untested. ", "warnings": ["Cu₂ZnSnSe₄'s bare levels, and so the dipole, are those of its partly filled plane, and may be far from a real surface's. So may the line-up, where the crystals hardly bond.", "r²SCAN all but closes Cu₂ZnSnSe₄'s gap, so its edges are less sure.", "The Fermi level has reached r²SCAN's own conduction band, whose carriers hold it back, so the barriers are less sure. The edges are read just behind the relaxed atoms.", "The joined cell has rearranged, moving an atom of Cu in Cu₂ZnSnSe₄ by 2.4 Å, and another search could end elsewhere.", "The crystals have begun to react or mix, and the values include that. These atoms have lost at least half of their shortest bonds to their own crystal, and are bonded to the other: 1 Cu of Cu₂ZnSnSe₄ (from Se to Al), 1 Se of Cu₂ZnSnSe₄ (from Cu to Ti) and 1 Se of Cu₂ZnSnSe₄ (from Sn to Al)."]}, "run_times": ["structure search with the learned potential PET-MAD and D3 (112 atoms): 231 s on 16 vCPUs (Intel Xeon).", "r²SCAN+rVV10 potentials and edges of a bulk crystal in our DFT code (8 atoms): 9 s on 16 vCPUs (AMD EPYC).", "HSE06 band edges of a bulk crystal in our DFT code (8 atoms): 23 s on 16 vCPUs (Intel Xeon).", "r²SCAN+rVV10 relaxation of a slab in our DFT code, 5 runs (48 to 112 atoms): 73 to 702 s each on 16 vCPUs (AMD EPYC, Intel Xeon).", "r²SCAN+rVV10 single point of a slab in our DFT code, 5 runs (48 to 112 atoms): 103 to 589 s each on 16 vCPUs (AMD EPYC, Intel Xeon)."]}